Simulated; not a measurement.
{"material": "C2/m AlNbO₄(001) on Cmcm Ta₃N₅(023)", "family": "junctions of semiconductors and insulators", "design": {"substrate": "Ta3N5", "film": "AlNbO4", "fit": 1}, "method": "One abrupt interface between two stoichiometric slabs in vacuum, at 0 K, with the film strained to the substrate. Indices are on the axes of each space group's standard setting. Each crystal was relaxed beforehand in r²SCAN+rVV10 in VASP. The learned potential PET-MAD ranked its faces and endings, and with D3 chose the arrangement, and but for magnetic metals and some other magnets set the film's thinning and inner displacements and each slab's far face, which DFT holds as they are. r²SCAN+rVV10 in our DFT code (PAW, 480 eV, dipole correction) relaxed up to 6 Å on each side of the interface, and the same atoms of each slab alone, for up to three pairs of endings. The values are those of the pair with the highest work of separation less the cost of its two cuts, which is the potential's less what the bare slabs gain in DFT. Band edges are those of the unstrained bulk crystals in HSE06, plus any spin–orbit shift from r²SCAN in VASP, lined up by the atoms' potentials in each slab's middle, and followed to the interface along any field there.", "check_against_measurements": {"summary": "The valence offsets were compared with published measurements on 103 pairs, whatever face was measured, and the conduction offsets on 40, many of them derived from measured gaps. They were 0.91 and 0.93 eV off (root mean square). Half of the valence offsets were within 0.38 eV, but 19 missed by over 1 eV, and the worst by 3.9 eV. Sorted afterwards, those with a face that is said to be made neutral by a partly filled plane, or with a warning of a field, did no better than predicting no change, and those with a gap of over 6 eV were about 1.2 eV off. The work and the dipole are unchecked. About a fifth of the library was added after this comparison: most of its magnets, ordered alloys and semimetals, every crystal of over 24 atoms, and those with Pr, Nd or a noble gas.", "properties": {"valence offset": {"bar": "missed, with a mean error in a change of 0.92 eV, against a bar of 0.35 and 1.76 for predicting no change", "least_change_taken_as_resolved": "0.95 eV"}, "conduction offset": {"bar": "missed, with a mean error in a change of 0.70 eV, against a bar of 0.35 and 1.42 for predicting no change", "least_change_taken_as_resolved": "0.95 eV"}}}, "known_limit": "Our DFT code often warns that a k-mesh, which is shifted off Γ, lacks the crystal's symmetry. For 107 bulk crystals with that warning, the HSE06 gaps were within 0.1 eV of VASP's. Its effect on the slabs is untested.", "warnings": ["Nothing tests how far the two crystals would react in time, or whether this interface could be grown. Other faces, endings or oxygen contents can give very different values."], "caution": "Some of these results are doubtful; see the notes after them.", "substrate": {"formula": "Ta3N5", "space_group": "Cmcm", "lattice_lengths_A": [3.874, 10.24, 10.272], "face": "(023)", "cells_in_the_ending": 1, "outer_planes_before_relaxing": "N, N₂ at 0.6 Å, Ta₂N₂ at 0.9 Å, Ta₂ at 1.3 Å (the cut goes through a plane of N₂, and leaves it partly filled, with N)", "on_the_relaxed_bare_face": "each element's outermost atom lies at a depth of 0.0 Å for N and 0.9 Å for Ta", "hse06_gap_eV": 2.24, "r2scan_rvv10_gap_without_spin_orbit_coupling_eV": 1.58, "spin_orbit_coupling_included": true, "bare_ionisation_energy_eV": 6.72, "bare_electron_affinity_eV": 4.48}, "film": {"formula": "AlNbO4", "space_group": "C2/m", "lattice_lengths_A": [12.107, 3.755, 6.469], "face": "(001)", "cells_in_the_ending": 1, "outer_planes_before_relaxing": "AlO₂, NbO at 0.5 Å, O at 2.1 Å, O at 2.4 Å", "on_the_relaxed_bare_face": "each element's outermost atom lies at a depth of 0.0 Å for O, 0.3 Å for Al and 0.6 Å for Nb", "note": "The lattice lengths are the unstrained crystal's, and the bare levels the strained film's.", "hse06_gap_eV": 5.12, "r2scan_rvv10_gap_without_spin_orbit_coupling_eV": 4.04, "spin_orbit_coupling_included": true, "bare_ionisation_energy_eV": 8.34, "bare_electron_affinity_eV": 3.23}, "fit": "3 cells of AlNbO₄(001) on 1 of Ta₃N₅(023), with [010] along [100], in 71.6 Å² and 236 atoms; the film is strained by +3.2% and +1.8% in the plane and −1.1% along its normal", "values": {"valence_offset_eV": -1.76, "conduction_offset_eV": 1.12, "work_of_separation_J_per_m2": 1.94, "shortest_distance_across_A": 1.99, "interface_dipole_eV": -0.14, "alignment": "straddling (type I), with the lower conduction edge in Ta₃N₅ and the higher valence edge in Ta₃N₅"}, "standard_errors": {}, "definitions": {"valence_offset_eV": "The film's valence edge less the substrate's.", "conduction_offset_eV": "The film's conduction edge less the substrate's.", "work_of_separation_J_per_m2": "The energy to part the interface into two relaxed slabs, with the film still strained.", "shortest_distance_across_A": "The shortest distance between an atom of the substrate and one of the film.", "interface_dipole_eV": "How far joining raises the film's levels against the substrate's, from where a common vacuum level puts them."}, "search": ["the learned potential PET-MAD, with D3's dispersion, relaxed 32 placings, and has a work of separation of 1.94 J/m² for this one", "Ta₃N₅ ends, before relaxing and in one cell of its face, in N, N₂ at 0.6 Å, Ta₂N₂ at 0.9 Å, Ta₂ at 1.3 Å (the cut goes through a plane of N₂, and leaves it partly filled, with N)", "AlNbO₄ ends, before relaxing and in one cell of its face, in AlO₂, NbO at 0.5 Å, O at 2.1 Å, O at 2.4 Å"], "other_endings": [], "bonding": "shortest distance across 1.99 Å (Al–N, the film's atom first); contacts within 1.17 times their covalent radii and 0.7 Å of both atoms' shortest: Al–N 4.2 per nm² at 1.99–2.07 Å, Nb–N 2.8 per nm² at 2.07–2.25 Å, O–Ta 7.0 per nm² at 2.09–2.33 Å", "structure": {"cell_A": [[3.874, 0.0, 0.0], [1.937, 18.479, 0.0], [0.0, 0.0, 53.76]], "symbols": "N N N N Ta N Ta Ta Ta Ta N Ta N N N N N N N N Ta N Ta Ta Ta Ta N Ta N N N N N N N N Ta N Ta Ta Ta Ta N Ta N N N N N N N N Ta N Ta Ta Ta Ta N Ta N N N N N N N N Ta N Ta Ta Ta Ta N Ta N N N N N N N N Ta N Ta Ta Ta Ta N Ta N N N N N N N N Ta N Ta Ta Ta Ta N Ta N N N N N N N N Ta N Ta Ta Ta Ta N Ta N N N N O O Al O Nb O O Nb O Al O O O O Al O Nb O O Nb O Al O O O O Al O Nb O O Nb O Al O O O O Al O Nb O O Nb O Al O O O O Al O Nb O O Nb O Al O O O O Al O Nb O O Nb O Al O O O O Al O Nb O O Nb O Al O O O O Al O Nb O O Nb O Al O O O O Al O Nb O O Nb O Al O O", "substrate_atoms": 128, "positions_from_the_learned_potential_A": [[1.94, 7.42, 6.82], [1.93, 10.81, 7.31], [3.87, 13.35, 7.31], [3.87, 4.98, 7.57], [3.87, 11.43, 7.71], [3.87, 17.24, 7.6], [1.93, 5.81, 7.82], [3.87, 15.05, 8.1], [1.94, 17.67, 8.22], [1.94, 8.79, 8.12], [1.93, 15.5, 8.42], [3.87, 3.26, 8.66], [3.87, 9.27, 8.56], [3.87, 1.18, 8.63], [1.94, 3.7, 8.96], [1.94, 6.91, 9.38], [3.87, 11.75, 9.65], [3.87, 14.88, 10.14], [1.94, 17.47, 10.19], [1.93, 9.4, 10.49], [1.94, 15.39, 10.54], [3.87, 3.14, 10.67], [3.87, 9.87, 10.58], [3.88, 0.86, 10.73], [1.94, 3.56, 11.09], [3.88, 12.82, 11.23], [1.94, 1.24, 11.2], [1.94, 7.46, 11.27], [1.94, 13.48, 11.38], [1.94, 5.39, 11.61], [3.87, 7.99, 11.7], [3.87, 11.14, 12.2], [1.94, 15.96, 12.48], [3.87, 0.64, 12.98], [1.94, 3.23, 13.09], [3.87, 13.62, 13.3], [1.94, 1.21, 13.35], [1.94, 7.35, 13.47], [1.94, 14.2, 13.52], [1.94, 5.1, 13.61], [3.87, 7.77, 13.91], [1.94, 17.16, 14.01], [3.87, 5.52, 14.06], [3.87, 11.67, 14.17], [3.87, 17.73, 14.23], [3.87, 9.65, 14.44], [1.94, 12.23, 14.55], [1.94, 15.4, 15.05], [1.94, 1.73, 15.32], [1.94, 4.9, 15.82], [3.87, 7.48, 15.94], [1.94, 17.88, 16.15], [3.87, 5.46, 16.2], [3.87, 11.61, 16.31], [3.87, 18.45, 16.36], [3.87, 9.36, 16.46], [1.94, 12.03, 16.76], [1.94, 2.93, 16.86], [1.94, 9.78, 16.91], [1.94, 15.92, 17.02], [3.87, 3.51, 17.07], [1.94, 13.9, 17.28], [3.87, 16.49, 17.4], [1.94, 1.17, 17.9], [3.87, 5.99, 18.17], [3.87, 9.15, 18.67], [1.94, 11.74, 18.78], [1.94, 3.66, 18.99], [1.94, 9.72, 19.05], [1.94, 15.87, 19.16], [3.87, 4.23, 19.21], [1.94, 13.62, 19.31], [3.87, 16.28, 19.61], [3.87, 7.19, 19.7], [3.87, 14.03, 19.75], [1.94, 1.7, 19.87], [1.94, 7.76, 19.92], [3.87, 18.16, 20.13], [3.87, 2.27, 20.24], [3.87, 5.43, 20.74], [1.94, 10.25, 21.02], [1.94, 13.41, 21.52], [3.87, 16.0, 21.63], [3.87, 7.91, 21.84], [3.87, 13.97, 21.89], [1.94, 1.64, 22.01], [1.94, 8.49, 22.05], [3.87, 17.87, 22.15], [3.87, 2.06, 22.45], [1.94, 11.45, 22.55], [1.94, 18.29, 22.6], [3.87, 5.96, 22.71], [3.87, 12.02, 22.76], [3.87, 3.94, 22.98], [1.94, 6.52, 23.09], [1.94, 9.69, 23.59], [3.85, 14.48, 23.83], [3.88, 17.66, 24.33], [3.83, 1.8, 24.46], [1.94, 12.15, 24.69], [1.96, 18.21, 24.74], [3.87, 5.91, 24.88], [3.88, 12.74, 24.86], [3.86, 3.64, 25.01], [1.93, 6.29, 25.36], [3.88, 15.71, 25.36], [1.92, 4.04, 25.53], [1.93, 10.22, 25.55], [1.93, 16.24, 25.5], [1.93, 8.17, 25.87], [3.87, 10.75, 25.94], [3.91, 13.9, 26.36], [0.14, 0.28, 26.6], [3.87, 3.5, 27.23], [1.93, 6.03, 27.45], [3.87, 16.36, 27.42], [1.94, 3.98, 27.61], [1.93, 10.15, 27.68], [1.92, 16.93, 27.66], [1.94, 7.97, 27.88], [3.87, 10.59, 28.09], [3.87, 1.46, 28.19], [3.87, 8.35, 28.4], [3.89, 14.37, 28.31], [1.93, 2.08, 28.44], [3.86, 12.4, 28.56], [1.95, 14.92, 28.67], [5.55, 18.19, 29.02], [3.83, 6.34, 46.94], [1.89, 8.64, 46.86], [3.82, 8.19, 46.6], [3.83, 10.19, 46.71], [3.83, 4.55, 46.36], [3.83, 8.09, 44.82], [3.83, 4.66, 44.57], [3.83, 8.19, 43.04], [1.89, 8.7, 42.87], [3.83, 4.51, 42.73], [3.83, 10.31, 42.5], [3.83, 6.38, 42.51], [3.83, 8.33, 40.8], [3.83, 4.43, 40.79], [3.83, 10.21, 40.58], [1.89, 6.04, 40.4], [3.83, 6.54, 40.22], [3.83, 10.06, 38.77], [3.83, 6.68, 38.43], [3.83, 10.2, 36.97], [3.83, 4.54, 36.79], [3.83, 6.52, 36.62], [1.89, 6.15, 36.41], [3.83, 8.4, 36.4], [3.83, 10.31, 34.63], [3.84, 6.44, 34.66], [1.9, 6.05, 34.47], [1.9, 8.01, 34.23], [3.83, 8.53, 34.06], [1.92, 5.81, 32.58], [3.85, 8.56, 32.24], [1.94, 5.94, 30.81], [3.87, 6.4, 30.54], [3.88, 8.4, 30.41], [1.93, 7.94, 30.18], [1.95, 4.29, 29.85], [1.89, 12.5, 46.94], [3.83, 14.8, 46.86], [1.89, 14.35, 46.6], [1.89, 16.35, 46.71], [1.89, 10.71, 46.36], [1.89, 14.25, 44.82], [1.89, 10.82, 44.57], [1.89, 14.35, 43.04], [3.83, 14.86, 42.87], [1.89, 10.66, 42.73], [1.89, 16.47, 42.5], [1.89, 12.54, 42.51], [1.89, 14.49, 40.8], [1.89, 10.59, 40.79], [1.89, 16.37, 40.58], [3.83, 12.2, 40.4], [1.89, 12.7, 40.22], [1.89, 16.22, 38.77], [1.89, 12.84, 38.43], [1.9, 16.36, 36.97], [1.89, 10.7, 36.79], [1.89, 12.68, 36.62], [3.83, 12.31, 36.41], [1.9, 14.56, 36.4], [1.9, 16.51, 34.7], [1.9, 12.56, 34.71], [3.84, 12.22, 34.46], [3.83, 14.17, 34.37], [1.9, 14.68, 34.2], [3.87, 12.03, 32.62], [1.89, 14.55, 32.44], [3.98, 12.19, 30.82], [1.98, 12.64, 30.66], [2.02, 14.72, 30.66], [3.92, 14.3, 30.45], [3.91, 10.3, 30.17], [1.89, 0.18, 46.94], [3.83, 2.48, 46.86], [1.89, 2.03, 46.6], [1.89, 4.03, 46.71], [3.83, 16.87, 46.36], [1.89, 1.93, 44.82], [3.83, 16.98, 44.57], [1.89, 2.03, 43.04], [3.83, 2.54, 42.87], [3.83, 16.82, 42.73], [1.89, 4.15, 42.5], [1.89, 0.22, 42.51], [1.89, 2.17, 40.8], [3.83, 16.75, 40.79], [1.89, 4.05, 40.58], [5.77, 18.36, 40.4], [1.89, 0.38, 40.22], [1.89, 3.9, 38.77], [1.89, 0.52, 38.43], [1.9, 4.04, 36.97], [3.83, 16.86, 36.79], [1.89, 0.36, 36.62], [5.77, 18.47, 36.41], [1.9, 2.25, 36.4], [1.9, 4.21, 34.69], [1.88, 0.33, 34.73], [5.76, 18.43, 34.55], [3.84, 2.0, 34.35], [1.91, 2.42, 34.08], [5.68, 18.42, 32.82], [1.93, 2.74, 32.29], [2.1, 18.29, 31.04], [1.96, 0.47, 30.88], [1.97, 2.32, 30.51], [3.9, 2.09, 30.27], [2.25, 16.48, 30.91]], "relaxed_positions_A": [[1.94, 7.42, 6.82], [1.93, 10.81, 7.31], [3.87, 13.35, 7.31], [3.87, 4.98, 7.57], [3.87, 11.43, 7.71], [3.87, 17.24, 7.6], [1.93, 5.81, 7.82], [3.87, 15.05, 8.1], [1.94, 17.67, 8.22], [1.94, 8.79, 8.12], [1.93, 15.5, 8.42], [3.87, 3.26, 8.66], [3.87, 9.27, 8.56], [3.87, 1.18, 8.63], [1.94, 3.7, 8.96], [1.94, 6.91, 9.38], [3.87, 11.75, 9.65], [3.87, 14.88, 10.14], [1.94, 17.47, 10.19], [1.93, 9.4, 10.49], [1.94, 15.39, 10.54], [3.87, 3.14, 10.67], [3.87, 9.87, 10.58], [3.88, 0.86, 10.73], [1.94, 3.56, 11.09], [3.88, 12.82, 11.23], [1.94, 1.24, 11.2], [1.94, 7.46, 11.27], [1.94, 13.48, 11.38], [1.94, 5.39, 11.61], [3.87, 7.99, 11.7], [3.87, 11.14, 12.2], [1.94, 15.96, 12.48], [3.87, 0.64, 12.98], [1.94, 3.23, 13.09], [3.87, 13.62, 13.3], [1.94, 1.21, 13.35], [1.94, 7.35, 13.47], [1.94, 14.2, 13.52], [1.94, 5.1, 13.61], [3.87, 7.77, 13.91], [1.94, 17.16, 14.01], [3.87, 5.52, 14.06], [3.87, 11.67, 14.17], [3.87, 17.73, 14.23], [3.87, 9.65, 14.44], [1.94, 12.23, 14.55], [1.94, 15.4, 15.05], [1.94, 1.73, 15.32], [1.94, 4.9, 15.82], [3.87, 7.48, 15.94], [1.94, 17.88, 16.15], [3.87, 5.46, 16.2], [3.87, 11.61, 16.31], [3.87, 18.45, 16.36], [3.87, 9.36, 16.46], [1.94, 12.03, 16.76], [1.94, 2.93, 16.86], [1.94, 9.78, 16.91], [1.94, 15.92, 17.02], [3.87, 3.51, 17.07], [1.94, 13.9, 17.28], [3.87, 16.49, 17.4], [1.94, 1.17, 17.9], [3.87, 5.99, 18.17], [3.87, 9.15, 18.67], [1.94, 11.74, 18.78], [1.94, 3.66, 18.99], [1.94, 9.72, 19.05], [1.94, 15.87, 19.16], [3.87, 4.23, 19.21], [1.94, 13.62, 19.31], [3.87, 16.28, 19.61], [3.87, 7.19, 19.7], [3.87, 14.03, 19.75], [1.94, 1.7, 19.87], [1.94, 7.76, 19.92], [3.87, 18.16, 20.13], [3.87, 2.27, 20.24], [3.87, 5.43, 20.74], [1.94, 10.25, 21.02], [1.94, 13.41, 21.52], [3.87, 16.0, 21.63], [3.87, 7.91, 21.84], [3.87, 13.97, 21.89], [1.94, 1.64, 22.01], [1.94, 8.49, 22.05], [3.87, 17.87, 22.15], [3.87, 2.06, 22.45], [1.94, 11.45, 22.55], [1.94, 18.29, 22.6], [3.87, 5.96, 22.71], [3.87, 12.02, 22.76], [3.87, 3.94, 22.98], [1.94, 6.52, 23.09], [1.94, 9.69, 23.59], [3.86, 14.48, 23.84], [3.88, 17.65, 24.34], [3.85, 1.8, 24.46], [1.94, 12.15, 24.69], [1.95, 18.22, 24.74], [3.87, 5.92, 24.88], [3.87, 12.74, 24.86], [3.86, 3.64, 25.0], [1.93, 6.3, 25.37], [3.87, 15.72, 25.36], [1.93, 4.07, 25.51], [1.94, 10.21, 25.55], [1.94, 16.25, 25.54], [1.93, 8.17, 25.89], [3.87, 10.75, 25.95], [3.89, 13.92, 26.37], [0.12, 0.3, 26.61], [3.87, 3.52, 27.22], [1.93, 6.04, 27.48], [3.87, 16.38, 27.44], [1.94, 4.01, 27.61], [1.94, 10.16, 27.7], [1.92, 16.95, 27.67], [1.93, 8.0, 27.89], [3.87, 10.61, 28.11], [3.86, 1.49, 28.19], [3.87, 8.33, 28.44], [3.88, 14.41, 28.3], [1.93, 2.11, 28.46], [3.88, 12.42, 28.6], [1.95, 14.94, 28.68], [5.57, 18.23, 29.02], [3.83, 6.35, 46.96], [1.89, 8.65, 46.88], [3.82, 8.2, 46.62], [3.83, 10.2, 46.73], [3.83, 4.56, 46.38], [3.83, 8.1, 44.84], [3.83, 4.67, 44.59], [3.83, 8.2, 43.06], [1.89, 8.71, 42.89], [3.83, 4.52, 42.75], [3.83, 10.32, 42.52], [3.83, 6.39, 42.53], [3.83, 8.34, 40.82], [3.83, 4.44, 40.81], [3.83, 10.22, 40.6], [1.89, 6.05, 40.42], [3.83, 6.55, 40.24], [3.83, 10.07, 38.79], [3.83, 6.69, 38.45], [3.83, 10.21, 36.99], [3.83, 4.55, 36.81], [3.83, 6.53, 36.64], [1.89, 6.16, 36.43], [3.83, 8.41, 36.42], [3.83, 10.32, 34.66], [3.84, 6.45, 34.68], [1.9, 6.06, 34.48], [1.9, 8.01, 34.26], [3.84, 8.54, 34.09], [1.92, 5.82, 32.6], [3.85, 8.58, 32.27], [1.93, 5.96, 30.83], [3.87, 6.41, 30.57], [3.87, 8.41, 30.43], [1.93, 7.96, 30.22], [1.95, 4.31, 29.87], [1.89, 12.51, 46.96], [3.83, 14.81, 46.88], [1.89, 14.36, 46.62], [1.89, 16.36, 46.73], [1.89, 10.72, 46.38], [1.89, 14.26, 44.84], [1.89, 10.83, 44.59], [1.89, 14.36, 43.06], [3.83, 14.87, 42.89], [1.89, 10.68, 42.75], [1.89, 16.48, 42.52], [1.89, 12.55, 42.53], [1.89, 14.5, 40.82], [1.89, 10.6, 40.81], [1.89, 16.38, 40.6], [3.83, 12.21, 40.42], [1.9, 12.71, 40.24], [1.89, 16.23, 38.79], [1.89, 12.85, 38.45], [1.9, 16.37, 36.99], [1.89, 10.71, 36.81], [1.9, 12.69, 36.64], [3.83, 12.32, 36.43], [1.9, 14.57, 36.42], [1.89, 16.52, 34.73], [1.9, 12.57, 34.73], [3.83, 12.23, 34.48], [3.83, 14.18, 34.39], [1.89, 14.69, 34.22], [3.87, 12.05, 32.64], [1.89, 14.6, 32.46], [3.93, 12.23, 30.84], [1.97, 12.69, 30.69], [2.0, 14.75, 30.67], [3.91, 14.33, 30.46], [3.89, 10.33, 30.19], [1.89, 0.19, 46.96], [3.83, 2.49, 46.88], [1.89, 2.04, 46.62], [1.89, 4.04, 46.73], [3.83, 16.88, 46.38], [1.89, 1.94, 44.84], [3.83, 16.99, 44.59], [1.89, 2.04, 43.06], [3.83, 2.55, 42.89], [3.83, 16.83, 42.75], [1.89, 4.16, 42.52], [1.89, 0.23, 42.53], [1.89, 2.18, 40.82], [3.83, 16.76, 40.81], [1.89, 4.06, 40.6], [5.77, 18.37, 40.42], [1.9, 0.39, 40.24], [1.89, 3.91, 38.79], [1.89, 0.53, 38.45], [1.9, 4.05, 36.99], [3.83, 16.87, 36.81], [1.9, 0.37, 36.64], [5.77, 18.48, 36.43], [1.9, 2.26, 36.42], [1.9, 4.22, 34.72], [1.88, 0.34, 34.75], [5.76, 18.44, 34.57], [3.83, 2.0, 34.36], [1.9, 2.43, 34.11], [5.7, 18.43, 32.84], [1.92, 2.74, 32.32], [2.08, 18.32, 31.05], [1.96, 0.48, 30.9], [1.96, 2.34, 30.52], [3.9, 2.1, 30.3], [2.23, 16.52, 30.91]], "largest_force_eV_per_A": 0.031}, "notes_on_the_results": {"warnings": ["Ta₃N₅'s bare levels, and so the dipole, are those of its partly filled plane, and may be far from a real surface's. So may the line-up, where the crystals hardly bond."]}, "run_times": ["structure search with the learned potential PET-MAD and D3 (236 atoms): 717 s on 16 vCPUs (AMD EPYC).", "r²SCAN+rVV10 potentials and edges of a bulk crystal in our DFT code, 2 runs (12 to 16 atoms): 6 s each on 16 vCPUs (AMD EPYC).", "HSE06 band edges of a bulk crystal in our DFT code, 2 runs (12 to 16 atoms): 10 to 13 s each on 16 vCPUs (AMD EPYC).", "r²SCAN+rVV10 relaxation of a slab in our DFT code, 3 runs (108 to 236 atoms): 111 to 1,815 s each on 16 vCPUs (AMD EPYC).", "r²SCAN+rVV10 single point of a slab in our DFT code, 3 runs (108 to 236 atoms): 72 to 407 s each on 16 vCPUs (AMD EPYC)."]}